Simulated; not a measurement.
{"property": "nucleation of a metal on a surface: a small cluster, flat against heaped", "metal": "Pt", "atoms": 5, "substrate": "bare GaN(10-10)", "series": ["Pt clusters on bare GaN(10-10), by the number of atoms", "Clusters of 5 atoms on bare GaN(10-10), by the metal", "Clusters of 5 Pt atoms, by the substrate"], "slab": "The slab was cut from the bulk crystal, with 4 bilayers and a bare, relaxed back. The lowest 2 are held. Its cell has 96 atoms.", "method": "Plane-wave PAW DFT, with a dipole correction, a 2×2 k-mesh and 0.03 eV of Gaussian smearing, from which the energies are extrapolated to none. r²SCAN+rVV10 (cutoff 570 eV) chose the structures. PBEsol (510 eV) and rev-vdW-DF2 (510 eV) relaxed those again wherever they give a value, with no wider search. All are on r²SCAN+rVV10's lattice. In the DFT code each final energy had a search for lower electronic states with collinear spins, which doesn't try every magnetic order. There is no spin–orbit, zero-point or thermal term, and no vibrations were calculated. The free atom is in each method's lowest state, which needn't be the real atom's.", "search": "The learned potentials PET-MAD-S v1.6.0 and PET-OMat-S v1.0.0 (with D3) and a third one relaxed 490 random, grown and altered starts, and any that split or came within 4.3 Å of its periodic image was dropped. r²SCAN+rVV10 at 450 eV on a 1×1 k-mesh shifted off Γ began to relax 20 of their low structures, and went on with 2, of which 2 had the full settings. A potential also chose some of the relaxations' steps, but every structure here ends on DFT's own forces (at most 0.06 eV/Å, or 0.08 in the other relaxed methods).", "definitions": "A cluster is heaped if an atom sits on top of others, or stands over 1.2 Å above one and clearly further from the slab, so an upright one counts. Any other is called flat, and can be tilted, puckered or even three-dimensional. Either may be a saddle. One under which a bond of the slab has parted counts apart, as reacted. Reactions, alloying and defects weren't searched for. But for their difference, the energies are of the lower of flat and heaped, and a positive binding is a gain.", "known_errors": "This method missed our own marks against measurements. In r²SCAN+rVV10, dimers' binding on metals had a median error of 47% (0.09 eV; always guessing the measured median gives 34%), too strong in 6 of 14, with the right sign in 10 of 11 changes over 0.1 eV. Lone atoms' binding, nearly all on metals, had a median error of 26% (0.53 eV; always guessing the measured median gives 15%), too strong in 21 of 26, with the right sign in 48 of 62 changes over 0.1 eV. Whether the flat cluster of six is the lower gave the observed wetting in 50 of 59 pairs, and wrongly said 'wets' in 9 and 'does not wet' in 0, while guessing that metals alone are wetted gets 50. No nitride, silica or passivated face was among these. A search of twice the effort from another seed, on 25 random pairs of this sort, ended over 0.1 eV lower for 8 of 129 structures and as much higher for 1 (by at most 1.2 eV, or 11% of that one's binding against free atoms). It found 6 forms that the first hadn't, and missed 3. With a denser mesh (and a metal one layer thicker) or a wider sheet, the binding per atom of 12 clusters of four against free atoms moved by at most 0.09 eV (2%). Heaped less flat moved by at most 0.11 eV (10% of its mean size), but for one case whose new search missed the lowest heap, by 2.0 eV.", "doubts": ["Some of these results are doubtful; see the notes after them."], "energies_eV": {"heaped less flat, for the whole cluster (positive if flat is lower)": {"r²SCAN+rVV10": 0.19, "PBEsol": 0.07, "rev-vdW-DF2": 0.16}, "binding per atom, against lone adatoms": {"r²SCAN+rVV10": 0.85, "PBEsol": 0.9, "rev-vdW-DF2": 0.77}, "binding of the last atom, against a lone adatom": {"r²SCAN+rVV10": 1.44, "PBEsol": 1.26, "rev-vdW-DF2": 1.17}, "energy per atom over the bulk metal": {"r²SCAN+rVV10": 1.18, "PBEsol": 1.28, "rev-vdW-DF2": 1.1}, "binding per atom, against free atoms": {"r²SCAN+rVV10": 4.93, "PBEsol": 5.14, "rev-vdW-DF2": 4.8}, "binding against two clusters, of 3 and 2 atoms": {"r²SCAN+rVV10": 2.01, "PBEsol": 2.15, "rev-vdW-DF2": 1.97}}, "agreement_on_the_sign": {"heaped less flat, for the whole cluster (positive if flat is lower)": "all 3 methods agree", "binding per atom, against lone adatoms": "all 3 methods agree"}, "structures_in_r²SCAN+rVV10": {"surface_cell_ang": [[10.85, 0.0], [-4.94, 9.09]], "flat": {"shape": "planar", "raised_atoms": 0, "distances_between_neighbours_ang": [2.52, 2.59, 2.71, 2.71, 2.92, 2.92], "each_atom's_nearest_in_the_slab_ang": ["N 1.97", "N 1.97", "N 2.09", "Ga 2.59, Ga 2.59", "N 2.09"], "heights_over_the_clean_slab's_highest_atom_but_H_ang": [1.6, 1.6, 1.63, 2.2, 1.63], "largest_move_of_a_slab_atom_but_H_ang": 0.43, "bader_charge_e": -0.64, "atoms'_Hirshfeld_moments_muB": [-0.4, -0.4, 0.5, 0.0, 0.5], "moment_of_the_cell_muB": 0.0, "highest_filled_and_lowest_empty_level_on_the_mesh_from_the_vacuum_eV": [-5.14, -4.68], "binding_within_the_cluster_lifted_off_and_frozen_eV": 12.5, "binding_of_that_frozen_cluster_to_the_slab_eV": 12.17, "distance_to_its_periodic_image_ang": 5.5, "atoms_from_its_middle_ang": ["Pt -0.04 2.78 -0.13", "Pt -2.31 1.54 -0.13", "Pt 0.04 -2.72 -0.10", "Pt 0.04 -0.08 0.47", "Pt 2.26 -1.52 -0.10"], "nearest_slab_atoms_ang": ["N -2.10 0.55 -1.83", "N 0.68 2.06 -1.83", "N 0.42 -4.10 -1.62", "N 3.21 -2.58 -1.62", "Ga 1.53 0.27 -1.62", "Ga -1.06 -1.14 -1.62", "Ga -3.58 3.29 -1.65", "Ga -0.81 4.79 -1.65", "Ga 1.48 -2.72 -2.57", "Ga -1.02 1.87 -2.75", "Ga -1.32 -4.22 -2.51", "Ga 4.26 -1.20 -2.51", "Ga -3.87 0.31 -2.60", "Ga 1.85 3.41 -2.60", "N 0.54 -0.99 -2.74", "N -1.94 3.57 -2.68", "N -2.21 -2.47 -2.58", "N 3.28 0.51 -2.58"]}, "heaped": {"shape": "three-dimensional", "raised_atoms": 1, "distances_between_neighbours_ang": [2.48, 2.54, 2.54, 2.57, 2.63, 3.01], "each_atom's_nearest_in_the_slab_ang": ["N 1.97", "N 2.15", "N 2.10", "N 2.17, Ga 2.46", "Ga 3.58"], "heights_over_the_clean_slab's_highest_atom_but_H_ang": [1.59, 1.7, 1.66, 1.83, 3.44], "largest_move_of_a_slab_atom_but_H_ang": 0.48, "bader_charge_e": -0.42, "atoms'_Hirshfeld_moments_muB": [-0.2, 0.3, 0.4, -0.3, -0.2], "moment_of_the_cell_muB": 0.0, "highest_filled_and_lowest_empty_level_on_the_mesh_from_the_vacuum_eV": [-5.09, -4.42], "binding_within_the_cluster_lifted_off_and_frozen_eV": 12.91, "binding_of_that_frozen_cluster_to_the_slab_eV": 11.57, "distance_to_its_periodic_image_ang": 5.4, "atoms_from_its_middle_ang": ["Pt -0.50 3.14 -0.45", "Pt -0.38 -2.22 -0.34", "Pt 1.93 -1.14 -0.38", "Pt -1.30 0.65 -0.21", "Pt 0.25 -0.43 1.39"], "nearest_slab_atoms_ang": ["N 0.29 2.40 -2.10", "N 2.80 -2.20 -1.97", "N -0.07 -3.59 -1.97", "N -2.44 0.85 -2.06", "Ga -1.52 -0.87 -2.14", "Ga 1.14 0.62 -1.92", "Ga -1.23 5.14 -1.89", "Ga -1.46 2.19 -2.96", "Ga 1.10 -2.32 -2.92", "Ga 3.86 -0.83 -2.83", "Ga 1.42 3.76 -2.89", "N 0.16 -0.63 -3.07", "N -2.38 3.93 -2.96", "Ga -1.78 -3.87 -2.86", "N 2.88 0.86 -2.90"]}}, "lone_adatom": {"binding_against_the_free_atom_eV": {"r²SCAN+rVV10": 4.08, "PBEsol": 4.23, "rev-vdW-DF2": 4.04}, "in_r²SCAN+rVV10": {"each_atom's_nearest_in_the_slab_ang": ["N 1.96"], "heights_over_the_clean_slab's_highest_atom_but_H_ang": [1.57], "largest_move_of_a_slab_atom_but_H_ang": 0.34, "bader_charge_e": -0.15, "atoms'_Hirshfeld_moments_muB": [0.0], "moment_of_the_cell_muB": 0.0, "highest_filled_and_lowest_empty_level_on_the_mesh_from_the_vacuum_eV": [-5.45, -3.86]}}, "free_atom's_unpaired_electrons": {"r²SCAN+rVV10": 2.0, "PBEsol": 2.0, "rev-vdW-DF2": 2.0, "HSE06+D3(BJ)": 2.0}, "bulk_metal_cohesive_energy_eV": {"r²SCAN+rVV10": 6.11, "PBEsol": 6.41, "rev-vdW-DF2": 5.9}, "clean_slab_in_r²SCAN+rVV10": {"band_edges_from_the_vacuum_on_a_2x2_mesh_through_Gamma_eV": [-5.87, -3.91]}, "other_runs": "Those of the lone adatom, the clean slab and the other references are in this pair's record of two atoms, and each smaller cluster's in its own.", "notes_on_the_results": {"doubts": ["With 5 Pt a learned potential gave a lower structure that came too near its periodic image, such as an endless chain, so a larger cell may hold a lower and longer shape.", "The program questioned the state or energy of the free atom in PBEsol (fractionally_occupied_shell) and the free atom in rev-vdW-DF2 (fractionally_occupied_shell)."]}, "run_times": ["relaxations with a learned potential, and not DFT, 5 runs (101 atoms): 1 to 20 s each on one shared H100.", "search for a cluster's structures on the learned potential PET-MAD-S v1.6.0 (101 atoms): 348 s on 8 vCPUs (Intel Xeon).", "search for a cluster's structures on the learned potential PET-OMat-S v1.0.0 (101 atoms): 670 s on 8 vCPUs (AMD EPYC).", "r²SCAN+rVV10 points of a first look at a cluster, in the DFT code, 12 runs (101 atoms): 75 to 288 s each on 8 vCPUs (AMD EPYC, Intel Xeon).", "r²SCAN+rVV10 points of a first look at a cluster (first steps chosen on PET-MAD-S v1.6.0, corrected to them), in the DFT code, 5 runs (101 atoms): 136 to 311 s each on 8 vCPUs (AMD EPYC, Intel Xeon).", "r²SCAN+rVV10 points of a first look at a cluster (first steps chosen on PET-OMat-S v1.0.0, corrected to them), in the DFT code, 3 runs (101 atoms): 98 to 634 s each on 8 vCPUs (AMD EPYC, AMD EPYC 9755, Intel Xeon).", "r²SCAN+rVV10 points that relax a cluster (first steps chosen on PET-OMat-S v1.0.0, corrected to them), in the DFT code, 2 runs (101 atoms): 113 to 576 s each on 8 vCPUs (AMD EPYC 9755, Intel Xeon).", "r²SCAN+rVV10 points that relax a cluster, with the search for lower states (first steps chosen on PET-OMat-S v1.0.0, corrected to them), in the DFT code, 2 runs (101 atoms): 578 to 973 s each on 16 vCPUs (AMD EPYC, Intel Xeon).", "PBEsol points that relax a cluster, with the search for lower states (first steps chosen on PET-OMat-S v1.0.0, corrected to them), in the DFT code, 2 runs (101 atoms): 365 to 511 s each on 16 vCPUs (AMD EPYC, Intel Xeon).", "rev-vdW-DF2 points that relax a cluster, with the search for lower states (first steps chosen on PET-OMat-S v1.0.0, corrected to them), in the DFT code, 2 runs (101 atoms): 622 to 673 s each on 16 vCPUs (AMD EPYC 9755, Intel Xeon).", "r²SCAN+rVV10 single points of a cluster lifted off its slab, with the search for lower states, in the DFT code, 2 runs (5 atoms): 685 to 3,429 s each on 8 vCPUs (Intel Xeon)."]}